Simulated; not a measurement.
{"material": "I4₁md NbAs(101) on I-42d AgGaS₂(110)", "family": "metals on semiconductors and insulators", "design": {"substrate": "AgGaS2", "film": "NbAs", "fit": 1}, "method": "One abrupt interface between two stoichiometric slabs in vacuum, at 0 K, with the film strained to the substrate. Indices are on the axes of each space group's standard setting. Each crystal was relaxed beforehand in r²SCAN+rVV10 in VASP. The learned potential PET-MAD ranked its faces and endings, and with D3 chose the arrangement, and but for magnetic metals and some other magnets set the film's thinning and inner displacements and each slab's far face, which DFT holds as they are. r²SCAN+rVV10 in our DFT code (PAW, 480 eV, dipole correction) relaxed up to 6 Å on each side of the interface, and the same atoms of each slab alone, for up to three pairs of endings. The values are those of the pair with the highest work of separation less the cost of its two cuts, which is the potential's less what the bare slabs gain in DFT. Band edges are those of the unstrained bulk crystals in HSE06, plus any spin–orbit shift from r²SCAN in VASP, lined up by the atoms' potentials in each slab's middle, and followed to the interface along any field there.", "check_against_measurements": {"summary": "The barriers were compared with published measurements on 249 pairs, whatever face was measured and with a pair's two barriers related by its measured gap, and were 0.45 eV off for electrons and 0.53 for holes (root mean square), with the largest misses on wide gaps. Their differences between two substrates under one metal beat predicting none, though for electrons only narrowly without the gaps of over 5 eV, but those between two metals on one substrate didn't: they were 0.44 eV off against 0.38, though 70% of those measured at 0.2 eV or more had the right sign. The works were compared with those of 62 pairs, mostly from liquid drops on ceramics or glass and then raised by 28% (the median by which the solid metals' calculated surface energies exceed their liquids' measured surface tensions), and were 0.76 J/m² too high on average, most of all on nitrides, SiC and diamond, and their differences were worse than predicting none (1.04 against 0.54 J/m²). The dipole is unchecked. Where two metals' barriers were calculated to differ by 0.65 eV or more, the measured difference was typically a third of that, so a ranking of metals is the calculation's, and may not hold in real contacts. The 25 electron barriers that were calculated at 0.6 eV or less, with 1.5 eV or more for holes, were 0.5 eV too low on average. About a fifth of the library was added after this comparison: most of its magnets, ordered alloys and semimetals, every crystal of over 24 atoms, and those with Pr, Nd or a noble gas. Eleven electron barriers with those metals, seven of them Cr's, were then 0.77 eV off, or 0.43 without Cr on BN, which was 2.2 eV too low. Three more were stopped unfinished.", "properties": {"electron barrier": {"bar": "missed, with an error in a change of substrate of 0.63 eV, against a bar of 0.40 and 1.31 for predicting no change", "least_change_taken_as_resolved": "0.65 eV"}, "hole barrier": {"bar": "missed, with an error in a change of substrate of 0.80 eV, against a bar of 0.40 and 1.71 for predicting no change", "least_change_taken_as_resolved": "0.8 eV"}}, "failed": {"a barrier's change between two metals on one substrate": "an error of 0.44 eV, against a bar of 0.40 and 0.38 for predicting no change", "work of separation": "an error in a change of 1.04 J/m², against a bar of 0.45 and 0.54 for predicting no change"}}, "known_limit": "Against measurements of liquid metals on crystals with a gap, this method's works of separation did worse than predicting no change. They are those of ideal, clean faces, and can be many times the measured ones, above all on diamond, SiC and nitrides. Our DFT code often warns that a k-mesh, which is shifted off Γ, lacks the crystal's symmetry. For 107 bulk crystals with that warning, the HSE06 gaps were within 0.1 eV of VASP's. Its effect on the slabs is untested.", "warnings": ["Nothing tests how far the two crystals would react in time, or whether this interface could be grown. Other faces, endings or oxygen contents can give very different values."], "caution": "Some of these results are doubtful; see the notes after them.", "substrate": {"formula": "AgGaS2", "space_group": "I-42d", "lattice_lengths_A": [5.735, 5.735, 10.313], "face": "(110)", "cells_in_the_ending": 1, "outer_planes_before_relaxing": "AgGaS, S at 0.3 Å, AgGaS at 2.1 Å, S at 2.3 Å", "on_the_relaxed_bare_face": "each element's outermost atom lies at a depth of 0.0 Å for S, 1.0 Å for Ag and 1.0 Å for Ga", "hse06_gap_eV": 2.27, "r2scan_rvv10_gap_without_spin_orbit_coupling_eV": 1.56, "spin_orbit_coupling_included": true, "bare_ionisation_energy_eV": 6.52, "bare_electron_affinity_eV": 4.25}, "film": {"formula": "NbAs", "space_group": "I4_1md", "lattice_lengths_A": [3.454, 3.454, 11.718], "face": "(101)", "cells_in_the_ending": 1, "outer_planes_before_relaxing": "As, Nb at 0.6 Å, Nb at 1.4 Å, As at 2.5 Å", "on_the_relaxed_bare_face": "each element's outermost atom lies at a depth of 0.0 Å for As and 0.6 Å for Nb", "note": "The lattice lengths are the unstrained crystal's, and the bare levels the strained film's.", "bare_work_function_eV": 4.54}, "fit": "4 cells of NbAs(101) on 2 of AgGaS₂(110), with [1-1-1] along [1-11], in 83.6 Å² and 152 atoms; the film is strained by +3.7% and −4.4% in the plane and +1.1% along its normal", "values": {"electron_barrier_eV": 1.14, "hole_barrier_eV": 1.13, "work_of_separation_J_per_m2": 2.1, "shortest_distance_across_A": 2.44, "interface_dipole_eV": -0.85}, "standard_errors": {}, "definitions": {"electron_barrier_eV": "The substrate's conduction edge less the Fermi level.", "hole_barrier_eV": "The Fermi level less the substrate's valence edge.", "work_of_separation_J_per_m2": "The energy to part the interface into two relaxed slabs, with the film still strained.", "shortest_distance_across_A": "The shortest distance between an atom of the substrate and one of the film.", "interface_dipole_eV": "How far joining raises the film's levels against the substrate's, from where a common vacuum level puts them."}, "search": ["the learned potential PET-MAD, with D3's dispersion, relaxed 32 placings of 2 pairs of endings, and has a work of separation of 2.21 J/m² for this one", "AgGaS₂ ends, before relaxing and in one cell of its face, in AgGaS, S at 0.3 Å, AgGaS at 2.1 Å, S at 2.3 Å", "NbAs ends, before relaxing and in one cell of its face, in As, Nb at 0.6 Å, Nb at 1.4 Å, As at 2.5 Å"], "other_endings": [], "bonding": "shortest distance across 2.44 Å (Nb–S, the film's atom first); contacts within 1.17 times their covalent radii and 0.7 Å of both atoms' shortest: Nb–S 13.2 per nm² at 2.44–2.75 Å, As–Ga 3.6 per nm² at 2.58–2.81 Å, As–Ag 2.4 per nm² at 2.61–2.63 Å, Nb–Ga 1.2 per nm² at 2.73 Å", "structure": {"cell_A": [[6.56, 0.0, 0.0], [-3.094, 12.75, 0.0], [0.0, 0.0, 50.4]], "symbols": "S Ag Ga S S Ag Ga S S Ag Ga S S Ag Ga S S Ag Ga S S Ag Ga S S Ag Ga S S Ag Ga S S Ag Ga S S Ag Ga S S Ag Ga S S Ag Ga S S Ag Ga S S Ag Ga S S Ag Ga S S Ag Ga S S Ag Ga S S Ag Ga S S Ag Ga S S Ag Ga S S Ag Ga S S Ag Ga S As Nb Nb As As Nb Nb As As Nb Nb As As Nb Nb As As Nb Nb As As Nb Nb As As Nb Nb As As Nb Nb As As Nb Nb As As Nb Nb As As Nb Nb As As Nb Nb As As Nb Nb As As Nb Nb As As Nb Nb As As Nb Nb As", "substrate_atoms": 88, "positions_from_the_learned_potential_A": [[2.85, 5.71, 7.66], [2.27, 3.53, 8.64], [6.1, 0.16, 8.69], [0.04, 2.32, 8.32], [-0.56, 5.52, 10.08], [0.41, 12.63, 9.97], [5.77, 3.25, 10.21], [3.64, 2.44, 10.43], [0.32, 2.53, 12.09], [6.54, 0.02, 12.27], [2.5, 3.18, 12.25], [2.63, 5.46, 12.36], [3.42, 2.27, 14.12], [-0.77, 3.19, 14.27], [3.28, -0.0, 14.27], [-0.44, 5.7, 14.43], [2.84, 5.7, 16.15], [2.51, 3.19, 16.3], [0.0, 0.0, 16.3], [0.14, 2.27, 16.45], [-0.63, 5.46, 18.17], [3.28, 0.0, 18.33], [-0.77, 3.19, 18.33], [3.61, 2.51, 18.48], [0.33, 2.51, 20.2], [0.0, 0.0, 20.36], [2.51, 3.19, 20.36], [2.65, 5.46, 20.51], [3.42, 2.27, 22.23], [-0.77, 3.19, 22.38], [3.28, -0.0, 22.38], [-0.44, 5.7, 22.54], [2.84, 5.7, 24.32], [2.71, 3.18, 24.58], [-0.02, 0.1, 24.34], [0.28, 2.36, 24.62], [-0.73, 5.51, 26.44], [0.04, 12.54, 26.51], [-0.56, 3.21, 26.59], [3.9, 2.28, 26.7], [0.87, 2.8, 28.53], [2.33, 12.27, 27.93], [3.14, 2.49, 28.84], [2.68, 5.78, 29.39], [1.3, 12.08, 7.66], [0.72, 9.91, 8.64], [4.55, 6.54, 8.69], [-1.5, 8.69, 8.32], [-2.11, 11.9, 10.08], [1.96, 6.26, 9.97], [4.22, 9.62, 10.21], [2.09, 8.81, 10.43], [-1.23, 8.91, 12.09], [4.99, 6.39, 12.27], [0.95, 9.56, 12.25], [1.08, 11.84, 12.36], [1.88, 8.64, 14.12], [-2.32, 9.56, 14.27], [1.73, 6.38, 14.27], [-1.99, 12.07, 14.43], [1.29, 12.07, 16.15], [0.96, 9.56, 16.3], [-1.55, 6.38, 16.3], [-1.4, 8.64, 16.45], [-2.18, 11.83, 18.17], [1.73, 6.38, 18.33], [4.24, 9.56, 18.33], [2.07, 8.89, 18.48], [-1.21, 8.89, 20.2], [-1.55, 6.38, 20.36], [0.96, 9.56, 20.36], [1.1, 11.83, 20.51], [1.88, 8.64, 22.23], [-2.32, 9.56, 22.38], [1.73, 6.38, 22.38], [-1.99, 12.07, 22.54], [1.28, 12.12, 24.23], [1.05, 9.56, 24.42], [-1.52, 6.37, 24.44], [-1.33, 8.64, 24.43], [-2.37, 11.89, 26.24], [1.57, 6.51, 26.53], [-2.12, 9.53, 26.43], [2.19, 8.89, 26.55], [3.57, 8.96, 29.54], [-0.83, 7.96, 27.98], [0.54, 10.24, 27.6], [-2.04, 12.19, 29.52], [3.88, 0.36, 42.74], [2.87, 12.61, 41.43], [3.77, 2.11, 40.74], [1.41, 1.03, 40.22], [4.71, 0.15, 39.28], [-2.59, 12.31, 38.21], [4.7, 1.87, 37.35], [2.37, 0.78, 36.82], [2.61, 12.64, 35.96], [-1.62, 12.06, 34.85], [5.66, 1.63, 34.01], [3.35, 0.52, 33.48], [-2.98, 12.42, 32.66], [3.31, 2.23, 31.51], [0.05, 1.42, 30.65], [4.29, 0.27, 30.14], [-0.08, 9.92, 42.74], [2.0, 9.43, 41.43], [-0.19, 11.67, 40.74], [-2.55, 10.6, 40.22], [0.75, 9.71, 39.28], [3.1, 9.13, 38.21], [0.74, 11.43, 37.35], [-1.59, 10.34, 36.82], [1.74, 9.45, 35.96], [4.08, 8.87, 34.86], [1.72, 11.18, 34.02], [-0.61, 10.08, 33.47], [2.71, 9.19, 32.67], [-0.67, 11.81, 31.51], [2.74, 10.93, 30.74], [0.39, 9.84, 30.13], [-0.94, 6.74, 42.74], [1.14, 6.24, 41.43], [-1.05, 8.48, 40.74], [3.15, 7.41, 40.22], [-0.11, 6.53, 39.28], [2.24, 5.94, 38.21], [-0.13, 8.24, 37.35], [4.11, 7.15, 36.82], [0.87, 6.27, 35.96], [3.2, 5.68, 34.85], [0.84, 7.98, 34.02], [-1.49, 6.89, 33.46], [1.8, 5.98, 32.65], [-1.54, 8.61, 31.5], [1.8, 7.7, 30.72], [-0.52, 6.59, 30.13], [4.75, 3.55, 42.74], [0.27, 3.05, 41.43], [4.64, 5.3, 40.74], [2.28, 4.22, 40.22], [5.58, 3.34, 39.28], [1.37, 2.75, 38.21], [-0.99, 5.06, 37.35], [3.24, 3.96, 36.82], [0.01, 3.08, 35.96], [2.33, 2.5, 34.84], [-0.04, 4.79, 34.02], [4.19, 3.72, 33.45], [0.98, 2.83, 32.61], [4.08, 5.47, 31.49], [0.93, 4.49, 30.59], [5.08, 3.53, 30.15]], "relaxed_positions_A": [[2.85, 5.71, 7.66], [2.27, 3.53, 8.64], [6.1, 0.16, 8.69], [0.04, 2.32, 8.32], [-0.56, 5.52, 10.08], [0.41, 12.63, 9.97], [5.77, 3.25, 10.21], [3.64, 2.44, 10.43], [0.32, 2.53, 12.09], [6.54, 0.02, 12.27], [2.5, 3.18, 12.25], [2.63, 5.46, 12.36], [3.42, 2.27, 14.12], [-0.77, 3.19, 14.27], [3.28, 0.0, 14.27], [-0.44, 5.7, 14.43], [2.84, 5.7, 16.15], [2.51, 3.19, 16.3], [0.0, 0.0, 16.3], [0.14, 2.27, 16.45], [-0.63, 5.46, 18.17], [3.28, 0.0, 18.33], [-0.77, 3.19, 18.33], [3.61, 2.51, 18.48], [0.33, 2.51, 20.2], [0.0, 0.0, 20.36], [2.51, 3.19, 20.36], [2.65, 5.46, 20.51], [3.42, 2.27, 22.23], [-0.77, 3.19, 22.38], [3.28, 0.0, 22.38], [-0.44, 5.7, 22.54], [2.86, 5.65, 24.27], [2.76, 3.11, 24.62], [-0.02, 0.07, 24.36], [0.31, 2.34, 24.61], [-0.76, 5.5, 26.42], [-0.03, 12.48, 26.45], [-0.52, 3.2, 26.57], [3.96, 2.23, 26.73], [0.87, 2.83, 28.48], [2.24, 12.35, 27.93], [3.14, 2.48, 28.84], [2.73, 5.81, 29.43], [1.3, 12.08, 7.66], [0.72, 9.91, 8.64], [4.55, 6.54, 8.69], [-1.5, 8.69, 8.32], [-2.11, 11.9, 10.08], [1.96, 6.26, 9.97], [4.22, 9.62, 10.21], [2.09, 8.81, 10.43], [-1.23, 8.91, 12.09], [4.99, 6.39, 12.27], [0.95, 9.56, 12.25], [1.08, 11.84, 12.36], [1.88, 8.64, 14.12], [-2.32, 9.56, 14.27], [1.73, 6.38, 14.27], [-1.99, 12.07, 14.43], [1.29, 12.07, 16.15], [0.96, 9.56, 16.3], [-1.55, 6.38, 16.3], [-1.4, 8.64, 16.45], [-2.18, 11.83, 18.17], [1.73, 6.38, 18.33], [4.24, 9.56, 18.33], [2.07, 8.89, 18.48], [-1.21, 8.89, 20.2], [-1.55, 6.38, 20.36], [0.96, 9.56, 20.36], [1.1, 11.83, 20.51], [1.88, 8.64, 22.23], [-2.32, 9.56, 22.38], [1.73, 6.38, 22.38], [-1.99, 12.07, 22.54], [1.28, 12.11, 24.23], [1.08, 9.55, 24.46], [-1.53, 6.38, 24.42], [-1.34, 8.65, 24.46], [-2.42, 11.86, 26.29], [1.53, 6.48, 26.3], [-2.13, 9.5, 26.48], [2.19, 8.83, 26.6], [3.62, 9.0, 29.55], [-0.69, 7.85, 27.84], [0.55, 10.24, 27.65], [-2.0, 12.2, 29.54], [3.87, 0.4, 42.76], [2.85, 12.66, 41.45], [3.76, 2.15, 40.76], [1.4, 1.08, 40.24], [4.7, 0.19, 39.3], [-2.61, 12.36, 38.23], [4.68, 1.91, 37.37], [2.36, 0.82, 36.84], [2.59, 12.68, 35.98], [-1.63, 12.1, 34.87], [5.66, 1.67, 34.02], [3.34, 0.56, 33.51], [-3.0, 12.45, 32.68], [3.3, 2.29, 31.56], [0.03, 1.4, 30.64], [4.29, 0.31, 30.22], [-0.1, 9.97, 42.76], [1.99, 9.47, 41.45], [-0.2, 11.71, 40.76], [-2.56, 10.64, 40.24], [0.74, 9.76, 39.3], [3.09, 9.17, 38.23], [0.72, 11.47, 37.37], [-1.6, 10.38, 36.84], [1.72, 9.5, 35.98], [4.07, 8.9, 34.87], [1.71, 11.22, 34.03], [-0.62, 10.12, 33.51], [2.69, 9.23, 32.69], [-0.68, 11.85, 31.56], [2.73, 10.96, 30.74], [0.36, 9.87, 30.2], [-0.96, 6.78, 42.76], [1.12, 6.28, 41.45], [-1.07, 8.53, 40.76], [3.13, 7.45, 40.24], [-0.13, 6.57, 39.3], [2.22, 5.98, 38.23], [-0.14, 8.29, 37.37], [4.09, 7.19, 36.84], [0.86, 6.31, 35.98], [3.19, 5.72, 34.87], [0.83, 8.02, 34.03], [-1.5, 6.92, 33.49], [1.79, 6.04, 32.66], [-1.56, 8.66, 31.56], [1.82, 7.75, 30.71], [-0.53, 6.68, 30.19], [4.73, 3.59, 42.76], [0.25, 3.09, 41.45], [4.62, 5.34, 40.76], [2.26, 4.26, 40.24], [5.56, 3.38, 39.3], [1.35, 2.79, 38.23], [-1.01, 5.1, 37.37], [3.22, 4.01, 36.84], [-0.01, 3.12, 35.98], [2.32, 2.54, 34.85], [-0.04, 4.83, 34.02], [4.19, 3.76, 33.49], [0.95, 2.87, 32.6], [4.08, 5.49, 31.52], [0.92, 4.57, 30.61], [5.09, 3.54, 30.18]], "largest_force_eV_per_A": 0.036}, "notes_on_the_results": {"warnings": ["The joined cell has rearranged, moving an atom of S in AgGaS₂ by 3.3 Å, and another search could end elsewhere.", "The crystals have begun to react or mix, and the values include that. These atoms have lost at least half of their shortest bonds to their own crystal, and are bonded to the other: 2 S of AgGaS₂ (from Ag to Nb), 1 S of AgGaS₂ (from Ga to Nb) and 1 Ga of AgGaS₂ (from S to As)."]}, "run_times": ["structure search with the learned potential PET-MAD and D3 (152 atoms): 287 s on 16 vCPUs (Intel Xeon).", "r²SCAN+rVV10 potentials and edges of a bulk crystal in our DFT code (8 atoms): 6 s on 16 vCPUs (AMD EPYC).", "HSE06 band edges of a bulk crystal in our DFT code (8 atoms): 11 s on 16 vCPUs (AMD EPYC).", "r²SCAN+rVV10 relaxation of a slab in our DFT code, 3 runs (64 to 152 atoms): 95 to 752 s each on 16 vCPUs (AMD EPYC).", "r²SCAN+rVV10 single point of a slab in our DFT code (152 atoms): 315 s on 60 vCPUs (AMD EPYC).", "r²SCAN+rVV10 single point of a slab in our DFT code, 2 runs (64 to 88 atoms): 85 to 172 s each on 16 vCPUs (AMD EPYC)."]}